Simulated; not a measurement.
{"property": "local vibrational modes of a defect", "host": "cubic BN", "formula": "BN", "defect": "C on a site of B paired with Mg on a site of B", "symbol": "C_B–Mg_B", "charge": "-2", "space_group_of_the_host": "F-43m", "series": ["Local modes of C on a site of B paired with another defect, in cubic BN", "Local modes of C_B–Mg_B in cubic BN, by charge", "Local modes of C_B–Mg_B(-2) across hosts"], "method": "Every value is calculated by DFT, and not measured, in the plane-wave PAW program VASP 6.6.1, and is in the meta-GGA r²SCAN unless it's under another method's name. The cell has 96 sites, on the lattice of r²SCAN in our DFT code, with one mean-value k-point, a cutoff of 500 eV and the PAW files B_GW, C_GW_new, Mg and N_GW_new. Its charge has a uniform background, and its forces no correction for that. Each run began with a rough one in PBEsol, from neutral atoms, whose mismatch in charge can set off a BRMIX warning there. The form and spin that it starts from were the lowest at this charge in HSE06, in a search of many sites, shapes and spins in our DFT code, on an earlier build, in which this charge is stable for some Fermi levels. That leaves out states whose carrier spreads into the host's bands. Such a search misses a lower form in about 4% of cases. r²SCAN relaxed that start, and moved the light atom (C#1) by ±0.02 Å along three axes. The other force constants began as the perfect supercell's in r²SCAN, with guessed springs for new bonds. Those that a local mode needs were then calculated, by further moves along it, until at least 95% of it lay along calculated moves. That analysis is by our own code. To compare methods, the screened hybrid HSE06 and the GGAs PBEsol and RPBE were each set to relax the defect in that cell, and to move it there along the highest of those modes, up to three (only the highest of a degenerate set), allowing for a small change in their shape. All keep that one lattice. Each method's own would change its values. There is no dispersion term, spin–orbit coupling, temperature or zero-point expansion of the lattice.", "lab_check": "For modes of heavier atoms, r²SCAN passed a check against 45 measured lines in semiconductors, with none in an oxide. It found no mode for one. Its harmonic values of the rest were 2.0% off on average and 9% at worst, and its changes between defects in one host were 8% off, with the right sign in 269 of the 270 that were over 3%. HSE06 was about 2% off, and PBEsol and RPBE 3 to 4% too low. Over both H and heavier atoms, 45 isotope shifts were 4.6% off. Most of the measured lines were read in abstracts, reviews and tables, and no mode in a gap of the host's bands was among them.", "known_error": "In 95 defects in oxides, nitrides and other crystals with wide gaps, a cell of about twice this size changed local modes by 0.5% on average and 2.6% at most, but for one that relaxed otherwise. A 2×2×2 k-mesh changed those of about 120 defects by 0.2% on average and 3% at most. Harder PAW files at 950 eV changed 115 defects' modes by 0.5% on average and 7% at most. Moving every atom changed three defects' by at most 0.2%. A mode near a band's edge can count as local in one cell and not in another, and one can be missed if it's weakly localised, above all in a gap, or if it lies mostly on a displaced neighbour. Under 1,000 cm⁻¹ HSE06's values, which come from its forces, are now and then rough. ", "definitions": "A local mode here lies outside the perfect crystal's phonon bands (over 1% above their top, or in a gap and 2.5% clear of them), and has at least 30% of its kinetic energy on the light atoms and their neighbours. The defect's other atoms may have modes of their own, which are given apart, and only where they were calculated and lie over 2% above the bands. The point group is that of the atoms within about 3 Å of the defect, to 0.05 Å. Modes that it makes degenerate are given as one, at their mean, since the cell's shape and its k-points can split them, and can lower the point group too. Wavenumbers are harmonic unless they're called anharmonic, and are for each element's commonest isotope. Whether a mode shows in infrared absorption or Raman scattering isn't calculated. A light atom's force constants and own wavenumbers are with every other atom held, along its three principal axes, and aren't lines of a spectrum. Its quartiles are those of the wavenumbers among which its kinetic energy along that axis is shared once all atoms move. Inside the host's bands these are rough, since they rest mostly on the perfect crystal's force constants, and are no sharp lines. A small v is a vacancy.", "structure_in_r²SCAN": {"shape": "One C lies 0.72 Å from a 4-fold site of B, with 3 N at 1.41 to 1.54 Å and 1 B at 1.62 Å. One Mg lies on a 4-fold site of B, with 4 N at 1.81 to 1.84 Å. Those two atoms are 2.71 Å apart.", "point_group": "C1", "atoms_Å": {"C#1": "0.000 0.000 0.000", "N#2": "-1.164 -0.496 0.618", "N#3": "0.458 1.308 0.424", "N#4": "0.476 -0.628 -1.322", "B#5": "1.160 0.081 1.129", "Mg#6": "-2.243 -1.447 -0.491"}, "largest_force_left_eV/Å": 0.006}, "electrons_in_r²SCAN": {"net_spin_μB": 0, "least_gap_within_one_spin_at_the_k_point_eV": 3.59, "energies_of_other_net_spins_above_it_unrelaxed_eV": {"2 μB": 3.78}}, "top_of_the_host's_phonon_bands_in_r²SCAN": "1312 cm⁻¹, from the force constants of a perfect cell of 216 sites. Those lack the long-range field of the longest longitudinal optical waves, which may lie higher, or in a gap. Without that field a gap among the optical bands can also close, and a mode in it then isn't listed.", "local_modes": [{"r²SCAN_wavenumber_cm⁻¹": 1349, "degeneracy": 1, "lies": "3% above the host's phonon bands, but so near them that the longest longitudinal optical waves, which the cell lacks, may reach it", "shares_of_its_kinetic_energy": {"C#1": 0.51, "N#2": 0.19, "N#3": 0.12}, "moves_for_a_longest_of_1": {"C#1": "0.78 0.61 -0.14", "N#2": "-0.53 -0.15 0.15", "N#3": "-0.17 -0.41 0.06", "N#4": "-0.11 -0.12 0.00", "B#5": "-0.08 0.14 -0.12"}, "changes_of_bonds_with_those_moves": {"C#1–N#2": 1.48, "C#1–N#3": -1.16, "C#1–B#5": -0.62}, "direction_of_C#1's_move": "11° from a ⟨110⟩ direction", "isotopes_in_r²SCAN": [{"change": "¹³C in place of ¹²C at C#1", "no_value": "It then mixes with other modes, or no longer counts as local."}], "by_method_cm⁻¹": {"r²SCAN": 1349, "HSE06": 1377, "PBEsol": 1344, "RPBE": 1342}, "methods'_range_as_%_of_their_mean": 2.6}], "light_atoms_in_r²SCAN": [{"atom": "C#1", "neighbours_Å": {"N#2": 1.408, "N#3": 1.449, "N#4": 1.539, "B#5": 1.62}, "principal_axes": [{"axis": "-0.77 -0.61 0.20", "force_constant_eV/Å²": 55.5, "own_wavenumber_cm⁻¹": 1121, "quartiles_cm⁻¹": [720, 1350, 1350]}, {"axis": "-0.41 0.70 0.59", "force_constant_eV/Å²": 39.8, "own_wavenumber_cm⁻¹": 950, "quartiles_cm⁻¹": [680, 960, 1170]}, {"axis": "-0.50 0.37 -0.79", "force_constant_eV/Å²": 28.7, "own_wavenumber_cm⁻¹": 806, "quartiles_cm⁻¹": [650, 790, 960]}]}], "bonds_by_method_Å": {"mean from C#1 to N#2 and N#3": {"r²SCAN": 1.429, "HSE06": 1.427, "PBEsol": 1.426, "RPBE": 1.43}}, "host_crystal": {"primitive_cell_Å": ["1.8049 -1.8049 0.0000", "-1.8049 0.0000 -1.8049", "1.8049 1.8049 0.0000"], "supercell_matrices": {"96 sites": [[2, -2, 0], [4, 3, 3], [-2, 1, 3]]}}, "run_times": ["r²SCAN relaxation, force constants and local modes, in VASP, in the small cell (96 atoms): 1,367 s on 16 vCPUs (Intel Xeon).", "HSE06 relaxation and displacements, in VASP, in the small cell (96 atoms): 800 s on 16 vCPUs (AMD EPYC).", "PBEsol relaxation and displacements, in VASP, in the small cell (96 atoms): 177 s on 16 vCPUs (AMD EPYC).", "RPBE relaxation and displacements, in VASP, in the small cell (96 atoms): 160 s on 16 vCPUs (AMD EPYC).", "r²SCAN single point at another spin, in VASP, in the small cell (96 atoms): 65 s on 16 vCPUs (AMD EPYC)."]}